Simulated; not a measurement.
{"formula": "Ti3AsTe3", "space_group": "P6_3/m", "property": "plasma frequency and Fermi velocity", "method": {"name": "r²SCAN+rVV10", "program": "The DFT code and BoltzTraP2 26.3.1", "known_error": "In our tests on 28 metals, its plasma frequencies missed the measured ones by 13% in the median and were mostly too high, most of all in the magnets Fe and FeSn, at 1.7 and 2.6 times the measured."}, "notes": ["BoltzTraP2 interpolated the bands from 1236 irreducible k-points. The sums over the Fermi surface are at 300 K, without spin–orbit coupling. The plasma frequency is Drude's, unscreened. All electrons are taken to have one mean free path λ, which isn't calculated. Correlations that make electrons heavier are left out.", "These are the figures of the magnetic order that is given, and can change much with that order."], "caution": "The crystal's structure or ground state is in some doubt; see the notes after the results.", "values": {"plasma_frequency_eV": 1.46, "rms_fermi_velocity_1e5_m_per_s": 2.35, "resistivity_times_mean_free_path_1e-16_ohm_m2": 60.4, "lowest_plasma_frequency_eV": 1.08, "highest_plasma_frequency_eV": 2.03, "resistivity_times_mean_free_path_along_best_axis_1e-16_ohm_m2": 31.9, "resistivity_times_mean_free_path_along_worst_axis_1e-16_ohm_m2": 109, "spin_polarisation_of_current_percent": -13}, "structure": {"cell": {"a": 10.418, "c": 3.71}, "sites": [["Ti", "6h", 0.5037, 0.1448, 0.25], ["As", "2c", "1/3", "2/3", 0.25], ["Te", "6h", 0.3427, 0.2991, 0.25]], "relaxed_in": "r²SCAN+rVV10", "starting_structure": "a guess, made by putting other elements into another crystal's structure, and relaxing or resizing it with learned potentials"}, "ground_state": {"method": "r²SCAN+rVV10", "program": "dft", "energy_above_hull_meV_per_atom": 1, "magnetic_order": "ferromagnetic", "kind_of_order_is_decided_in_this_method": false}, "notes_on_the_results": {"notes": ["The plasma frequency is 1.08 eV in the ab plane and 2.03 along c, with a root mean square of 1.46.", "The resistivity times λ is 109 × 10⁻¹⁶ Ω m² in the ab plane and 31.9 along c, with a harmonic mean of 60.4.", "The mean plasma frequency is 0.97 eV for the majority spin and 1.10 eV for the minority spin, which add in squares. In these sums the two spins have 0.14 and 0.23 states per eV and atom, with root-mean-square velocities of 2.49 and 2.26 × 10⁵ m/s. With one relaxation time, the current's spin polarisation is 13%, in favour of the minority spin.", "The remaining notes are on the crystal's structure and ground state.", "The magnetic order is undecided, since the lowest states are too close to rank with confidence. DFT often gives a metal weak moments that the real one lacks, so this one's may not be real.", "In its magnetic order, a distortion strains the crystal by up to 0.5% and shifts atoms by up to 0.03 Å, which is averaged out in the structure that is given."]}, "run_times": {"this_property": ["r²SCAN+rVV10 single point with band energies, 8 runs (14 atoms, 350 k-points, spin-polarised): from 53 s (bands at 64 k-points) to 2.1 min (bands at 320 k-points) on 16 vCPUs, summing to 13 min.", "BoltzTraP2, band interpolation and Boltzmann transport, 4 runs (14 atoms, 14 bands): from 3 s (64 irreducible k-points) to 8 s (1,236 irreducible k-points) on 4 vCPUs (AMD EPYC), summing to 18 s.", "Together these used 3.5 vCPU-hours."]}}